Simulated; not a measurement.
{"material": "P6₃/mmc V₂GaC(0001) on R-3m Al₄C₃(0001)", "family": "metals on semiconductors and insulators", "design": {"substrate": "Al4C3", "film": "V2GaC", "fit": 1}, "method": "One abrupt interface between two stoichiometric slabs in vacuum, at 0 K, with the film strained to the substrate. Indices are on the axes of each space group's standard setting. Each crystal was relaxed beforehand in r²SCAN+rVV10 in VASP. The learned potential PET-MAD ranked its faces and endings, and with D3 chose the arrangement, and but for magnetic metals and some other magnets set the film's thinning and inner displacements and each slab's far face, which DFT holds as they are. r²SCAN+rVV10 in our DFT code (PAW, 480 eV, dipole correction) relaxed up to 6 Å on each side of the interface, and the same atoms of each slab alone, for up to three pairs of endings. The values are those of the pair with the highest work of separation less the cost of its two cuts, which is the potential's less what the bare slabs gain in DFT. Band edges are those of the unstrained bulk crystals in HSE06, plus any spin–orbit shift from r²SCAN in VASP, lined up by the atoms' potentials in each slab's middle, and followed to the interface along any field there.", "check_against_measurements": {"summary": "The barriers were compared with published measurements on 249 pairs, whatever face was measured and with a pair's two barriers related by its measured gap, and were 0.45 eV off for electrons and 0.53 for holes (root mean square), with the largest misses on wide gaps. Their differences between two substrates under one metal beat predicting none, though for electrons only narrowly without the gaps of over 5 eV, but those between two metals on one substrate didn't: they were 0.44 eV off against 0.38, though 70% of those measured at 0.2 eV or more had the right sign. The works were compared with those of 62 pairs, mostly from liquid drops on ceramics or glass and then raised by 28% (the median by which the solid metals' calculated surface energies exceed their liquids' measured surface tensions), and were 0.76 J/m² too high on average, most of all on nitrides, SiC and diamond, and their differences were worse than predicting none (1.04 against 0.54 J/m²). The dipole is unchecked. Where two metals' barriers were calculated to differ by 0.65 eV or more, the measured difference was typically a third of that, so a ranking of metals is the calculation's, and may not hold in real contacts. The 25 electron barriers that were calculated at 0.6 eV or less, with 1.5 eV or more for holes, were 0.5 eV too low on average. About a fifth of the library was added after this comparison: most of its magnets, ordered alloys and semimetals, every crystal of over 24 atoms, and those with Pr, Nd or a noble gas. Eleven electron barriers with those metals, seven of them Cr's, were then 0.77 eV off, or 0.43 without Cr on BN, which was 2.2 eV too low. Three more were stopped unfinished.", "properties": {"electron barrier": {"bar": "missed, with an error in a change of substrate of 0.63 eV, against a bar of 0.40 and 1.31 for predicting no change", "least_change_taken_as_resolved": "0.65 eV"}, "hole barrier": {"bar": "missed, with an error in a change of substrate of 0.80 eV, against a bar of 0.40 and 1.71 for predicting no change", "least_change_taken_as_resolved": "0.8 eV"}}, "failed": {"a barrier's change between two metals on one substrate": "an error of 0.44 eV, against a bar of 0.40 and 0.38 for predicting no change", "work of separation": "an error in a change of 1.04 J/m², against a bar of 0.45 and 0.54 for predicting no change"}}, "known_limit": "Against measurements of liquid metals on crystals with a gap, this method's works of separation did worse than predicting no change. They are those of ideal, clean faces, and can be many times the measured ones, above all on diamond, SiC and nitrides. Our DFT code often warns that a k-mesh, which is shifted off Γ, lacks the crystal's symmetry. For 107 bulk crystals with that warning, the HSE06 gaps were within 0.1 eV of VASP's. Its effect on the slabs is untested.", "warnings": ["Nothing tests how far the two crystals would react in time, or whether this interface could be grown. Other faces, endings or oxygen contents can give very different values."], "substrate": {"formula": "Al4C3", "space_group": "R-3m", "lattice_lengths_A": [3.33, 3.33, 24.898], "face": "(0001)", "cells_in_the_ending": 1, "outer_planes_before_relaxing": "Al, C at 0.3 Å, Al at 2.2 Å", "on_the_relaxed_bare_face": "each element's outermost atom lies at a depth of 0.0 Å for Al and 0.2 Å for C", "hse06_gap_eV": 2.14, "r2scan_rvv10_gap_without_spin_orbit_coupling_eV": 1.67, "spin_orbit_coupling_included": false, "bare_ionisation_energy_eV": 4.65, "bare_electron_affinity_eV": 2.5}, "film": {"formula": "V2GaC", "space_group": "P6_3/mmc", "lattice_lengths_A": [2.912, 2.912, 12.758], "face": "(0001)", "cells_in_the_ending": 1, "outer_planes_before_relaxing": "V, C at 1.1 Å, V at 2.2 Å", "on_the_relaxed_bare_face": "each element's outermost atom lies at a depth of 0.0 Å for V, 1.0 Å for C and 4.3 Å for Ga", "note": "The lattice lengths are the unstrained crystal's, and the bare levels the strained film's.", "bare_work_function_eV": 4.9}, "fit": "4 cells of V₂GaC(0001) on 3 of Al₄C₃(0001), with [2-1-10] along [10-10], in 28.8 Å² and 95 atoms; the film is strained by −0.9% and −0.9% in the plane and +0.7% along its normal", "values": {"electron_barrier_eV": 0.14, "hole_barrier_eV": 2.0, "work_of_separation_J_per_m2": 2.08, "shortest_distance_across_A": 2.46, "interface_dipole_eV": 2.25}, "standard_errors": {}, "definitions": {"electron_barrier_eV": "The substrate's conduction edge less the Fermi level.", "hole_barrier_eV": "The Fermi level less the substrate's valence edge.", "work_of_separation_J_per_m2": "The energy to part the interface into two relaxed slabs, with the film still strained.", "shortest_distance_across_A": "The shortest distance between an atom of the substrate and one of the film.", "interface_dipole_eV": "How far joining raises the film's levels against the substrate's, from where a common vacuum level puts them."}, "search": ["the learned potential PET-MAD, with D3's dispersion, relaxed 32 placings of 2 pairs of endings, and has a work of separation of 2.68 J/m² for this one", "Al₄C₃ ends, before relaxing and in one cell of its face, in Al, C at 0.3 Å, Al at 2.2 Å", "V₂GaC ends, before relaxing and in one cell of its face, in V, C at 1.1 Å, V at 2.2 Å"], "other_endings": [], "bonding": "shortest distance across 2.46 Å (V–Al, the film's atom first); contacts within 1.17 times their covalent radii and 0.7 Å of both atoms' shortest: V–Al 20.8 per nm² at 2.46–2.79 Å, V–C 3.5 per nm² at 2.49 Å", "structure": {"cell_A": [[0.0, 5.768, 0.0], [-4.996, -2.884, 0.0], [0.0, 0.0, 50.4]], "symbols": "Al C Al C Al C Al Al C Al C Al C Al Al C Al C Al C Al Al C Al C Al C Al Al C Al C Al C Al Al C Al C Al C Al Al C Al C Al C Al Al C Al C Al C Al Al C Al C Al C Al Ga V C V Ga V C V Ga V C V Ga V C V Ga V C V Ga V C V Ga V C V Ga V C V", "substrate_atoms": 63, "positions_from_the_learned_potential_A": [[-3.33, 1.92, 7.35], [-3.33, -0.01, 7.58], [-3.33, -0.0, 9.53], [-3.33, 1.92, 10.53], [-1.66, 0.96, 11.51], [-1.67, 0.96, 13.42], [-3.33, 1.92, 13.76], [-1.67, 0.96, 15.58], [-3.33, 1.92, 15.92], [-3.33, 1.92, 17.83], [-1.67, 0.96, 18.82], [-1.67, 2.88, 19.81], [-1.67, 2.88, 21.72], [-1.67, 0.96, 22.06], [-0.0, 0.0, 23.88], [-1.67, 0.96, 24.22], [-1.63, 0.94, 26.11], [-3.33, -0.02, 27.16], [-3.33, 1.93, 27.96], [-3.33, 1.93, 29.83], [-4.9, 2.85, 30.15], [-0.0, 1.92, 7.35], [-0.0, 5.76, 7.58], [-4.99, 2.88, 9.53], [-0.0, 1.92, 10.53], [-3.33, 3.84, 11.51], [-3.33, -1.92, 13.42], [-0.0, 1.92, 13.76], [-3.33, -1.92, 15.58], [-5.0, -0.96, 15.92], [-5.0, -0.96, 17.83], [-3.33, -1.92, 18.82], [-3.33, -0.0, 19.81], [-3.33, -0.0, 21.72], [-3.33, -1.92, 22.06], [-1.67, 2.88, 23.88], [-3.33, -1.92, 24.22], [-3.33, -1.87, 26.11], [-0.03, 0.01, 27.16], [-0.0, 1.93, 28.12], [-4.99, -0.95, 30.14], [-1.75, 2.83, 30.16], [-1.67, 4.8, 7.35], [-1.67, 2.88, 7.58], [-1.66, 2.88, 9.53], [-1.67, 4.8, 10.53], [-4.99, 0.96, 11.51], [-0.0, 3.85, 13.42], [-1.67, -0.96, 13.76], [-0.0, 3.85, 15.58], [-1.67, -0.96, 15.92], [-1.67, -0.96, 17.83], [-0.0, 3.85, 18.82], [-0.0, -0.0, 19.81], [-0.0, -0.0, 21.72], [-0.0, 3.85, 22.06], [-3.33, 0.0, 23.88], [-5.0, 0.96, 24.22], [-0.04, 3.83, 26.11], [-1.64, 2.91, 27.16], [-1.67, -0.96, 28.14], [-1.67, -0.95, 30.21], [-3.34, 0.11, 30.15], [-1.65, -0.95, 43.05], [-0.82, 3.38, 40.96], [-2.49, 3.38, 39.84], [-1.66, -0.95, 38.73], [-0.82, 3.38, 36.62], [-1.66, -0.94, 34.54], [-2.46, 3.37, 33.4], [-0.77, 3.42, 32.31], [-1.65, 1.94, 43.05], [-0.82, 0.49, 40.96], [-2.49, 0.5, 39.84], [-1.66, 1.94, 38.73], [-0.82, 0.5, 36.62], [-1.66, 1.94, 34.51], [-2.52, 0.48, 33.4], [-0.89, 0.53, 32.31], [-4.15, -2.39, 43.05], [-3.32, 1.94, 40.96], [-4.99, 1.94, 39.84], [-4.16, -2.39, 38.73], [-3.32, 1.94, 36.62], [-4.15, -2.38, 34.51], [-5.0, 1.98, 33.4], [-3.33, 1.94, 32.24], [-4.15, 0.5, 43.05], [-3.32, -0.95, 40.96], [-4.99, -0.95, 39.84], [-4.16, 0.49, 38.73], [-3.33, -0.94, 36.62], [-4.16, 0.5, 34.51], [-4.99, -0.94, 33.39], [-3.32, -1.01, 32.31]], "relaxed_positions_A": [[-3.33, 1.92, 7.35], [-3.33, -0.01, 7.58], [-3.33, -0.0, 9.53], [-3.33, 1.92, 10.53], [-1.66, 0.96, 11.51], [-1.67, 0.96, 13.42], [-3.33, 1.92, 13.76], [-1.67, 0.96, 15.58], [-3.33, 1.92, 15.92], [-3.33, 1.92, 17.83], [-1.67, 0.96, 18.82], [-1.67, 2.88, 19.81], [-1.67, 2.88, 21.72], [-1.67, 0.96, 22.06], [0.0, 0.0, 23.88], [-1.67, 0.96, 24.22], [-1.64, 0.93, 26.13], [-3.32, -0.01, 27.12], [-3.33, 1.93, 28.01], [-3.33, 1.93, 29.88], [-4.9, 2.86, 30.27], [-0.0, 1.92, 7.35], [-0.0, 5.76, 7.58], [-4.99, 2.88, 9.53], [0.0, 1.92, 10.53], [-3.33, 3.84, 11.51], [-3.33, -1.92, 13.42], [0.0, 1.92, 13.76], [-3.33, -1.92, 15.58], [-5.0, -0.96, 15.92], [-5.0, -0.96, 17.83], [-3.33, -1.92, 18.82], [-3.33, 0.0, 19.81], [-3.33, 0.0, 21.72], [-3.33, -1.92, 22.06], [-1.67, 2.88, 23.88], [-3.33, -1.92, 24.22], [-3.31, -1.88, 26.13], [-0.02, 0.0, 27.12], [-0.0, 1.92, 28.13], [-5.0, -0.96, 30.08], [-1.73, 2.81, 30.27], [-1.67, 4.8, 7.35], [-1.67, 2.88, 7.58], [-1.66, 2.88, 9.53], [-1.67, 4.8, 10.53], [-4.99, 0.96, 11.51], [0.0, 3.85, 13.42], [-1.67, -0.96, 13.76], [0.0, 3.85, 15.58], [-1.67, -0.96, 15.92], [-1.67, -0.96, 17.83], [0.0, 3.85, 18.82], [0.0, 0.0, 19.81], [0.0, 0.0, 21.72], [0.0, 3.85, 22.06], [-3.33, 0.0, 23.88], [-5.0, 0.96, 24.22], [-0.04, 3.84, 26.13], [-1.66, 2.9, 27.12], [-1.67, -0.96, 28.21], [-1.67, -0.96, 30.24], [-3.36, 0.1, 30.26], [-1.65, -0.94, 43.16], [-0.82, 3.38, 41.06], [-2.49, 3.38, 39.95], [-1.66, -0.94, 38.84], [-0.83, 3.37, 36.75], [-1.66, -0.94, 34.68], [-2.46, 3.35, 33.54], [-0.79, 3.46, 32.46], [-1.65, 1.94, 43.16], [-0.82, 0.5, 41.06], [-2.49, 0.5, 39.95], [-1.66, 1.94, 38.84], [-0.82, 0.5, 36.74], [-1.65, 1.93, 34.64], [-2.53, 0.49, 33.54], [-0.9, 0.5, 32.47], [-4.15, -2.38, 43.16], [-3.32, 1.94, 41.06], [-4.99, 1.94, 39.95], [-4.15, -2.38, 38.84], [-3.32, 1.94, 36.74], [-4.15, -2.38, 34.64], [-4.98, 1.98, 33.55], [-3.32, 1.94, 32.37], [-4.15, 0.5, 43.16], [-3.32, -0.94, 41.06], [-4.99, -0.94, 39.95], [-4.15, 0.5, 38.84], [-3.33, -0.94, 36.75], [-4.17, 0.5, 34.64], [-4.99, -0.94, 33.48], [-3.28, -1.01, 32.46]], "largest_force_eV_per_A": 0.016}, "run_times": ["structure search with the learned potential PET-MAD and D3 (95 atoms): 214 s on 16 vCPUs (AMD EPYC).", "r²SCAN+rVV10 potentials and edges of a bulk crystal in our DFT code (7 atoms): 5 s on 16 vCPUs (AMD EPYC).", "HSE06 band edges of a bulk crystal in our DFT code (7 atoms): 17 s on 16 vCPUs (AMD EPYC).", "r²SCAN+rVV10 relaxation of a slab in our DFT code, 3 runs (32 to 95 atoms): 31 to 222 s each on 16 vCPUs (AMD EPYC).", "r²SCAN+rVV10 single point of a slab in our DFT code, 3 runs (32 to 95 atoms): 26 to 105 s each on 16 vCPUs (AMD EPYC)."]}